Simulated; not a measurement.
{"property": "nucleation of a metal on a surface: a small cluster, flat against heaped", "metal": "W", "atoms": 4, "substrate": "fluorinated α-Al₂O₃(0001), with 15.3 bridging F per nm²", "series": ["W clusters on fluorinated α-Al₂O₃(0001), with 15.3 bridging F per nm², by the number of atoms", "Clusters of 4 atoms on fluorinated α-Al₂O₃(0001), with 15.3 bridging F per nm², by the metal", "Clusters of 4 W atoms, by the substrate"], "slab": "The slab was cut from the bulk crystal, with 4 Al–O₃–Al layers, of which the lowest is held. Each outer Al and its three O were replaced by three F. Its back has the same ending, which is held too. Its cell has 126 atoms.", "method": "Plane-wave PAW DFT, with a dipole correction, a 2×2 k-mesh and 0.03 eV of Gaussian smearing, from which the energies are extrapolated to none. r²SCAN+rVV10 (cutoff 570 eV) chose the structures. PBEsol (510 eV) and rev-vdW-DF2 (510 eV) relaxed those again wherever they give a value, with no wider search. All are on r²SCAN+rVV10's lattice. HSE06+D3(BJ) (510 eV) gives single points on r²SCAN+rVV10's structures. In the DFT code each final energy had a search for lower electronic states with collinear spins, which doesn't try every magnetic order. There is no spin–orbit, zero-point or thermal term, and no vibrations were calculated. The free atom is in each method's lowest state, which needn't be the real atom's.", "search": "The learned potentials PET-MAD-S v1.6.0 and PET-OMat-S v1.0.0 (with D3) and a third one relaxed 466 random, grown and altered starts, and any that split or came within 4.3 Å of its periodic image was dropped. r²SCAN+rVV10 at 450 eV on a 1×1 k-mesh shifted off Γ began to relax 20 of their low structures, and went on with 8, of which 4 had the full settings. A potential also chose some of the relaxations' steps, but every structure here ends on DFT's own forces (at most 0.06 eV/Å, or 0.08 in the other relaxed methods).", "definitions": "A cluster is heaped if an atom sits on top of others, or stands over 1.2 Å above one and clearly further from the slab, so an upright one counts. Any other is called flat, and can be tilted, puckered or even three-dimensional. Either may be a saddle. One under which a bond of the slab has parted counts apart, as reacted. Reactions, alloying and defects weren't searched for. But for their difference, the energies are of the lower of flat and heaped, and a positive binding is a gain.", "known_errors": "This method missed our own marks against measurements. In r²SCAN+rVV10, dimers' binding on metals had a median error of 47% (0.09 eV; always guessing the measured median gives 34%), too strong in 6 of 14, with the right sign in 10 of 11 changes over 0.1 eV. Lone atoms' binding, nearly all on metals, had a median error of 26% (0.53 eV; always guessing the measured median gives 15%), too strong in 21 of 26, with the right sign in 48 of 62 changes over 0.1 eV. Whether the flat cluster of six is the lower gave the observed wetting in 50 of 59 pairs, and wrongly said 'wets' in 9 and 'does not wet' in 0, while guessing that metals alone are wetted gets 50. No nitride, silica or passivated face was among these. A search of twice the effort from another seed, on 25 random pairs of this sort, ended over 0.1 eV lower for 8 of 129 structures and as much higher for 1 (by at most 1.2 eV, or 11% of that one's binding against free atoms). It found 6 forms that the first hadn't, and missed 3. With a denser mesh (and a metal one layer thicker) or a wider sheet, the binding per atom of 12 clusters of four against free atoms moved by at most 0.09 eV (2%). Heaped less flat moved by at most 0.11 eV (10% of its mean size), but for one case whose new search missed the lowest heap, by 2.0 eV.", "note": "Its flat form's atoms differ in height by 1.2 Å, so that form isn't a level layer.", "energies_eV": {"heaped less flat, for the whole cluster (positive if flat is lower)": {"r²SCAN+rVV10": -0.3, "PBEsol": -0.17, "rev-vdW-DF2": -0.1, "HSE06+D3(BJ)": -0.22}, "binding per atom, against lone adatoms": {"r²SCAN+rVV10": 3.31, "PBEsol": 4.34, "rev-vdW-DF2": 4.07, "HSE06+D3(BJ)": 2.94}, "binding of the last atom, against a lone adatom": {"r²SCAN+rVV10": 5.14, "PBEsol": 6.14, "rev-vdW-DF2": 5.62}, "energy per atom over the bulk metal": {"r²SCAN+rVV10": 4.87, "PBEsol": 4.79, "rev-vdW-DF2": 4.51}, "binding per atom, against free atoms": {"r²SCAN+rVV10": 3.48, "PBEsol": 4.36, "rev-vdW-DF2": 4.22, "HSE06+D3(BJ)": 3.27}, "binding against two clusters, of 2 and 2 atoms": {"r²SCAN+rVV10": 5.72, "PBEsol": 6.6, "rev-vdW-DF2": 5.94, "HSE06+D3(BJ)": 5.06}}, "agreement_on_the_sign": {"heaped less flat, for the whole cluster (positive if flat is lower)": "all 4 methods agree", "binding per atom, against lone adatoms": "all 4 methods agree"}, "structures_in_r²SCAN+rVV10": {"surface_cell_ang": [[12.58, 0.0], [-6.29, 10.89]], "flat": {"shape": "three-dimensional", "raised_atoms": 0, "distances_between_neighbours_ang": [2.25, 2.25, 2.25, 2.25, 3.02, 3.03], "each_atom's_nearest_in_the_slab_ang": ["F 4.16", "F 2.67", "F 3.91", "F 3.76"], "heights_over_the_clean_slab's_highest_atom_but_H_ang": [3.87, 2.68, 3.75, 3.6], "largest_move_of_a_slab_atom_but_H_ang": 0.04, "bader_charge_e": 0.1, "atoms'_Hirshfeld_moments_muB": [0.0, 0.0, 0.0, 0.0], "moment_of_the_cell_muB": 0.0, "highest_filled_and_lowest_empty_level_on_the_mesh_from_the_vacuum_eV": [-4.25, -2.89], "binding_within_the_cluster_lifted_off_and_frozen_eV": 13.11, "binding_of_that_frozen_cluster_to_the_slab_eV": 0.5, "distance_to_its_periodic_image_ang": 9.6, "atoms_from_its_middle_ang": ["W -1.50 -0.14 0.39", "W -0.25 1.31 -0.79", "W 1.49 0.35 0.28", "W 0.26 -1.53 0.12"], "nearest_slab_atoms_ang": ["F -0.23 1.19 -3.47"]}, "heaped": {"shape": "three-dimensional", "raised_atoms": 3, "distances_between_neighbours_ang": [2.31, 2.31, 2.36, 2.36, 2.54, 2.55], "each_atom's_nearest_in_the_slab_ang": ["F 2.49", "F 4.43", "F 4.35", "F 3.94"], "heights_over_the_clean_slab's_highest_atom_but_H_ang": [2.23, 4.17, 4.18, 3.69], "largest_move_of_a_slab_atom_but_H_ang": 0.05, "bader_charge_e": 0.1, "atoms'_Hirshfeld_moments_muB": [-0.2, 0.2, -0.2, 0.2], "moment_of_the_cell_muB": 0.0, "highest_filled_and_lowest_empty_level_on_the_mesh_from_the_vacuum_eV": [-3.8, -2.99], "binding_within_the_cluster_lifted_off_and_frozen_eV": 13.27, "binding_of_that_frozen_cluster_to_the_slab_eV": 0.64, "distance_to_its_periodic_image_ang": 10.2, "atoms_from_its_middle_ang": ["W -0.15 0.60 -1.34", "W 1.09 0.79 0.60", "W -1.34 0.02 0.61", "W 0.40 -1.42 0.12"], "nearest_slab_atoms_ang": ["F -0.46 1.73 -3.53", "F 1.47 -0.62 -3.59", "F -1.54 -1.10 -3.58"]}}, "states_in_HSE06+D3(BJ)": {"flat": {"moment_of_the_cell_muB": 0.0, "highest_filled_and_lowest_empty_level_on_the_mesh_from_the_vacuum_eV": [-4.41, -2.66]}, "heaped": {"moment_of_the_cell_muB": 0.0, "highest_filled_and_lowest_empty_level_on_the_mesh_from_the_vacuum_eV": [-3.88, -2.78]}, "clean slab": {"band_edges_from_the_vacuum_on_a_3x3_mesh_through_Gamma_eV": [-10.19, -1.5]}, "D3's_part_of_heaped_less_flat_which_can_jump_with_coordination_eV": 0.01}, "lone_adatom": {"binding_against_the_free_atom_eV": {"r²SCAN+rVV10": 0.17, "PBEsol": 0.01, "rev-vdW-DF2": 0.15, "HSE06+D3(BJ)": 0.33}, "in_r²SCAN+rVV10": {"each_atom's_nearest_in_the_slab_ang": ["F 3.48"], "heights_over_the_clean_slab's_highest_atom_but_H_ang": [2.99], "largest_move_of_a_slab_atom_but_H_ang": 0.0, "bader_charge_e": 0.05, "atoms'_Hirshfeld_moments_muB": [5.9], "moment_of_the_cell_muB": 6.0, "highest_filled_and_lowest_empty_level_on_the_mesh_from_the_vacuum_eV": [-4.28, -1.93]}}, "free_atom's_unpaired_electrons": {"r²SCAN+rVV10": 6.0, "PBEsol": 6.0, "rev-vdW-DF2": 6.0, "HSE06+D3(BJ)": 6.0}, "bulk_metal_cohesive_energy_eV": {"r²SCAN+rVV10": 8.35, "PBEsol": 9.14, "rev-vdW-DF2": 8.73}, "clean_slab_in_r²SCAN+rVV10": {"band_edges_from_the_vacuum_on_a_3x3_mesh_through_Gamma_eV": [-9.32, -1.61]}, "other_runs": "Those of the lone adatom, the clean slab and the other references are in this pair's record of two atoms, and each smaller cluster's in its own.", "run_times": ["relaxations with a learned potential, and not DFT, 5 runs (130 atoms): 1 to 43 s each on one shared H100.", "search for a cluster's structures on the learned potential PET-MAD-S v1.6.0 (130 atoms): 1,309 s on 8 vCPUs (AMD EPYC).", "search for a cluster's structures on the learned potential PET-OMat-S v1.0.0 (130 atoms): 1,305 s on 8 vCPUs (AMD EPYC).", "r²SCAN+rVV10 points of a first look at a cluster, in the DFT code, 5 runs (130 atoms): 634 to 710 s each on 8 vCPUs (AMD EPYC 9755, Intel Xeon).", "r²SCAN+rVV10 points of a first look at a cluster (first steps chosen on PET-MAD-S v1.6.0, corrected to them), in the DFT code, 3 runs (130 atoms): 486 to 882 s each on 8 vCPUs (AMD EPYC 9755).", "r²SCAN+rVV10 points of a first look at a cluster (first steps chosen on PET-OMat-S v1.0.0, corrected to them), in the DFT code, 12 runs (130 atoms): 397 to 1,062 s each on 8 vCPUs (AMD EPYC 9755, Intel Xeon).", "r²SCAN+rVV10 points that relax a cluster, in the DFT code, 4 runs (130 atoms): 87 to 1,373 s each on 8 vCPUs (AMD EPYC, AMD EPYC 9755, Intel Xeon).", "r²SCAN+rVV10 points that relax a cluster (first steps chosen on PET-MAD-S v1.6.0, corrected to them), in the DFT code, 2 runs (130 atoms): 571 to 2,520 s each on 8 vCPUs (AMD EPYC, Intel Xeon).", "r²SCAN+rVV10 points that relax a cluster (first steps chosen on PET-OMat-S v1.0.0, corrected to them), in the DFT code, 2 runs (130 atoms): 864 to 869 s each on 8 vCPUs (AMD EPYC).", "r²SCAN+rVV10 points that relax a cluster, with the search for lower states, in the DFT code, 3 runs (130 atoms): 1,594 to 3,071 s each on 16 vCPUs (AMD EPYC 9755, Intel Xeon).", "r²SCAN+rVV10 points that relax a cluster, with the search for lower states (first steps chosen on PET-OMat-S v1.0.0, corrected to them), in the DFT code (130 atoms): 1,257 s on 16 vCPUs (Intel Xeon 6975P-C).", "PBEsol points that relax a cluster, with the search for lower states, in the DFT code, 2 runs (130 atoms): 358 to 545 s each on 16 vCPUs (Intel Xeon).", "rev-vdW-DF2 points that relax a cluster, with the search for lower states, in the DFT code, 2 runs (130 atoms): 254 to 1,301 s each on 16 vCPUs (AMD EPYC, Intel Xeon).", "HSE06+D3(BJ) single point of a cluster on its slab, with the search for lower states, in the DFT code, 2 runs (130 atoms): 3,760 to 4,274 s each on 32 vCPUs (AMD EPYC, Intel Xeon).", "r²SCAN+rVV10 single points of a cluster lifted off its slab, with the search for lower states, in the DFT code, 2 runs (4 atoms): 159 to 646 s each on 8 vCPUs (AMD EPYC 9755, Intel Xeon)."]}